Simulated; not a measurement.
{"series": "Single impacts of Ar at 25 eV on Si(111), along the normal, aimed at a point 0.1 Å from the highest atom of the first element in the host's formula", "what_changes": "the surface's ending or coverage, and with it the atoms at the aim", "about": "These values are gathered from the members' own records, and the series may have further members that aren't given here. A pair of members is compared in the methods that have both. The methods disagree on it if two put it in opposite orders, each by more than any stated margin, and it's otherwise too close to tell if one is within that margin. Signs are counted likewise. A percentage is null where the mean size is within the margin. Agreement between methods doesn't show that they're right.", "quantities": [{"quantity": "the share of its energy that the projectile takes away, in %", "methods_and_checks": ["Each value is from one trajectory of a neutral atom into a slab at rest, by Born–Oppenheimer dynamics in VASP in the functional that is named. It hasn't been checked against measurements. The periodic cells are small, which can change what leaves and the damage. Such cells were tested against much larger ones with Ar, on a learned potential. Where either cell lost an atom off its top, both lost as many in about 70%. The counts of broken bonds differed by 28% of their mean. Bonds are judged by distance."], "members": [{"member": "Si(111), with one CH₃ on each top Si atom", "note": "In r²SCAN: The Ar is reflected, and keeps 0.30 eV (1.2% of its energy). Nothing else leaves within 366 fs. Once relaxed, atoms of the slab that have moved by over 1 Å: 1 Si, 1 C and 6 H (the deepest began level with the host's top), of which 2 took a like atom's place (2 with no change of bonds, as when a group turns). The furthest move is 5.29 Å. Bonds between its remaining atoms that are broken: 3 Si–Si, 1 Si–C and 1 C–H. New ones: 6 Si–Si, 2 Si–C and 1 Si–H (1.47 to 2.40 Å). Its own record lists a doubt.", "r²SCAN": 1.2}, {"member": "Si(111), with one Cl on each top Si atom", "note": "In r²SCAN: The Ar is reflected, and keeps 0.95 eV (3.8% of its energy). Nothing else leaves within 536 fs. Once relaxed, atoms of the slab that have moved by over 1 Å: 2 Si and 1 Cl (the deepest began 7.0 Å beneath the host's top). The furthest move is 5.50 Å. Bonds between its remaining atoms that are broken: 4 Si–Si and 1 Si–Cl. New ones: 5 Si–Si and 1 Si–Cl (2.11 to 2.75 Å).", "r²SCAN": 3.8}, {"member": "Si(111), with one H on each top Si atom", "note": "In r²SCAN: The Ar is reflected, and keeps 2.50 eV (10.0% of its energy). Knocked off the top: H. Once relaxed, atoms of the slab that have moved by over 1 Å: 1 Si (it began level with the host's top). The furthest move is 4.47 Å. Bonds between its remaining atoms that are broken: 3 Si–Si. New ones: 7 Si–Si (2.37 to 2.73 Å).", "r²SCAN": 10.0}, {"member": "Si(111), with one OH on each top Si atom", "note": "In r²SCAN: The Ar is reflected, and keeps 0.44 eV (1.7% of its energy). Nothing else leaves within 349 fs. Once relaxed, atoms of the slab that have moved by over 1 Å: 2 Si, 1 O and 1 H (the deepest began 7.0 Å beneath the host's top). The furthest move is 5.41 Å. Bonds between its remaining atoms that are broken: 4 Si–Si, 1 Si–O and 1 O–H. New ones: 6 Si–Si, 2 Si–O and 1 Si–H (1.48 to 2.75 Å). Its own record lists a doubt.", "r²SCAN": 1.7}, {"member": "bare Si(111), with adatoms and rest atoms (2×2)", "note": "In r²SCAN: The Ar is reflected, and keeps 1.11 eV (4.4% of its energy). Knocked out through the back: Si. The impact reaches the slab's back, so the slab wasn't relaxed. Its own record lists a doubt.", "r²SCAN": 4.4}, {"member": "Si(111), with one H on each top Si atom, after 5.2 exchanges per nm² of H for Br", "note": "In r²SCAN: The Ar is reflected, and keeps 2.19 eV (8.7% of its energy). Nothing else leaves within 367 fs. No bond is left broken or new. Its own record lists a doubt.", "r²SCAN": 8.7}, {"member": "Si(111), with one H on each top Si atom, after 5.2 exchanges per nm² of H for Cl", "note": "In r²SCAN: The Ar is reflected, and keeps 2.17 eV (8.7% of its energy). Knocked off the top: H. Once relaxed, atoms of the slab that have moved by over 1 Å: 1 Si (it began level with the host's top). The furthest move is 4.52 Å. Bonds between its remaining atoms that are broken: 3 Si–Si. New ones: 7 Si–Si (2.38 to 2.73 Å).", "r²SCAN": 8.7}, {"member": "Si(111), with one H on each top Si atom, after 5.2 exchanges per nm² of H for F", "note": "In r²SCAN: The Ar is reflected, and keeps 1.80 eV (7.2% of its energy). Knocked off the top: H. Once relaxed, atoms of the slab that have moved by over 1 Å: 1 Si (it began level with the host's top). The furthest move is 4.51 Å. Bonds between its remaining atoms that are broken: 3 Si–Si. New ones: 7 Si–Si (2.38 to 2.73 Å).", "r²SCAN": 7.2}, {"member": "Si(111), with one H on each top Si atom, after 7.8 exchanges per nm² of H for Br", "note": "In r²SCAN: The Ar is reflected, and keeps 4.67 eV (18.7% of its energy). Nothing else leaves within 468 fs. Once relaxed, atoms of the slab that have moved by over 1 Å: 1 Si (it began level with the host's top). The furthest move is 4.50 Å. Bonds between its remaining atoms that are broken: 3 Si–Si and 1 Si–Br. New ones: 8 Si–Si and 1 Si–Br (2.37 to 2.76 Å).", "r²SCAN": 18.7}, {"member": "Si(111), with one H on each top Si atom, after 7.8 exchanges per nm² of H for F", "note": "In r²SCAN: The Ar is reflected, and keeps 0.44 eV (1.8% of its energy). Nothing else leaves within 535 fs. Once relaxed, atoms of the slab that have moved by over 1 Å: 2 Si and 1 F (the deepest began 3.9 Å beneath the host's top). The furthest move is 5.67 Å. Bonds between its remaining atoms that are broken: 4 Si–Si and 1 Si–F. New ones: 7 Si–Si and 1 Si–F (1.63 to 2.49 Å).", "r²SCAN": 1.8}]}, {"quantity": "the projectile's greatest depth beneath the top layer of Si atoms, in Å", "methods_and_checks": ["Each value is from one trajectory of a neutral atom into a slab at rest, by Born–Oppenheimer dynamics in VASP in the functional that is named. It hasn't been checked against measurements. That layer's height is the one above which the slab at rest has about one such atom per 30 Å²."], "members": [{"member": "Si(111), with one CH₃ on each top Si atom", "note": "Its highest Si, which is bonded to 3 Si and 1 C, lies 0.0 Å above that layer, and its highest atom of any kind 2.3 Å. Its own record lists a doubt.", "r²SCAN": -2.61}, {"member": "Si(111), with one Cl on each top Si atom", "note": "Its highest Si, which is bonded to 3 Si and 1 Cl, lies 0.0 Å above that layer, and its highest atom of any kind 2.1 Å.", "r²SCAN": -3.23}, {"member": "Si(111), with one H on each top Si atom", "note": "Its highest Si, which is bonded to 3 Si and 1 H, lies 0.0 Å above that layer, and its highest atom of any kind 1.5 Å.", "r²SCAN": 0.03}, {"member": "Si(111), with one OH on each top Si atom", "note": "Its highest Si, which is bonded to 3 Si and 1 O, lies 0.0 Å above that layer, and its highest atom of any kind 2.1 Å. Its own record lists a doubt.", "r²SCAN": -2.57}, {"member": "bare Si(111), with adatoms and rest atoms (2×2)", "note": "Its highest Si, which is bonded to 4 Si, lies 0.7 Å above that layer, and its highest atom of any kind 0.7 Å. Its own record lists a doubt.", "r²SCAN": -1.62}, {"member": "Si(111), with one H on each top Si atom, after 5.2 exchanges per nm² of H for Br", "note": "Its highest Si, which is bonded to 3 Si and 1 H, lies 0.0 Å above that layer, and its highest atom of any kind 2.2 Å. Its own record lists a doubt.", "r²SCAN": 0.02}, {"member": "Si(111), with one H on each top Si atom, after 5.2 exchanges per nm² of H for Cl", "note": "Its highest Si, which is bonded to 3 Si and 1 H, lies 0.1 Å above that layer, and its highest atom of any kind 2.1 Å.", "r²SCAN": 0.03}, {"member": "Si(111), with one H on each top Si atom, after 5.2 exchanges per nm² of H for F", "note": "Its highest Si, which is bonded to 3 Si and 1 H, lies 0.1 Å above that layer, and its highest atom of any kind 1.6 Å.", "r²SCAN": -0.06}, {"member": "Si(111), with one H on each top Si atom, after 7.8 exchanges per nm² of H for Br", "note": "Its highest Si, which is bonded to 3 Si and 1 Br, lies 0.0 Å above that layer, and its highest atom of any kind 2.2 Å.", "r²SCAN": -3.6}, {"member": "Si(111), with one H on each top Si atom, after 7.8 exchanges per nm² of H for F", "note": "Its highest Si, which is bonded to 3 Si and 1 F, lies 0.0 Å above that layer, and its highest atom of any kind 1.6 Å.", "r²SCAN": -2.51}]}, {"quantity": "the greatest kinetic energy of any of the slab's atoms, in eV", "methods_and_checks": ["Each value is from one trajectory of a neutral atom into a slab at rest, by Born–Oppenheimer dynamics in VASP in the functional that is named. It hasn't been checked against measurements."], "members": [{"member": "Si(111), with one CH₃ on each top Si atom", "note": "Its own record lists a doubt.", "r²SCAN": 12.86}, {"member": "Si(111), with one Cl on each top Si atom", "r²SCAN": 16.85}, {"member": "Si(111), with one H on each top Si atom", "r²SCAN": 7.01}, {"member": "Si(111), with one OH on each top Si atom", "note": "Its own record lists a doubt.", "r²SCAN": 15.19}, {"member": "bare Si(111), with adatoms and rest atoms (2×2)", "note": "Its own record lists a doubt.", "r²SCAN": 17.34}, {"member": "Si(111), with one H on each top Si atom, after 5.2 exchanges per nm² of H for Br", "note": "Its own record lists a doubt.", "r²SCAN": 7.71}, {"member": "Si(111), with one H on each top Si atom, after 5.2 exchanges per nm² of H for Cl", "r²SCAN": 7.11}, {"member": "Si(111), with one H on each top Si atom, after 5.2 exchanges per nm² of H for F", "r²SCAN": 7.16}, {"member": "Si(111), with one H on each top Si atom, after 7.8 exchanges per nm² of H for Br", "r²SCAN": 14.38}, {"member": "Si(111), with one H on each top Si atom, after 7.8 exchanges per nm² of H for F", "r²SCAN": 16.52}]}, {"quantity": "the potential energy at the step with the greatest force on the projectile, in eV", "methods_and_checks": ["Single points in VASP on structures from one r²SCAN trajectory for each member, counted from the slab at rest and the projectile far away. All the methods share those structures, and what an impact leaves is partly chance, so their agreement doesn't make a jump between members a trend. No such energy has been checked against a measurement."], "members": [{"member": "Si(111), with one CH₃ on each top Si atom", "note": "Its own record lists a doubt.", "r²SCAN": 8.32, "r²SCAN+rVV10": 8.2, "PBEsol": 7.69, "RPBE": 8.49}, {"member": "Si(111), with one Cl on each top Si atom", "r²SCAN": 13.63, "r²SCAN+rVV10": 13.52, "PBEsol": 12.87, "RPBE": 13.7}, {"member": "Si(111), with one H on each top Si atom", "r²SCAN": 7.47, "r²SCAN+rVV10": 7.37, "PBEsol": 7.07, "RPBE": 7.64}, {"member": "Si(111), with one OH on each top Si atom", "note": "Its own record lists a doubt.", "r²SCAN": 11.01, "r²SCAN+rVV10": 10.9, "PBEsol": 10.44, "RPBE": 11.27}, {"member": "bare Si(111), with adatoms and rest atoms (2×2)", "note": "Its own record lists a doubt.", "r²SCAN": 10.92, "r²SCAN+rVV10": 10.82, "PBEsol": 10.69, "RPBE": 11.51}, {"member": "Si(111), with one H on each top Si atom, after 5.2 exchanges per nm² of H for Br", "note": "Its own record lists a doubt.", "r²SCAN": 7.28, "r²SCAN+rVV10": 7.14, "PBEsol": 6.88, "RPBE": 7.55, "HSE06": 7.36}, {"member": "Si(111), with one H on each top Si atom, after 5.2 exchanges per nm² of H for Cl", "r²SCAN": 7.42, "r²SCAN+rVV10": 7.29, "PBEsol": 7.03, "RPBE": 7.66}, {"member": "Si(111), with one H on each top Si atom, after 5.2 exchanges per nm² of H for F", "r²SCAN": 7.43, "r²SCAN+rVV10": 7.32, "PBEsol": 7.01, "RPBE": 7.58}, {"member": "Si(111), with one H on each top Si atom, after 7.8 exchanges per nm² of H for Br", "r²SCAN": 17.8, "r²SCAN+rVV10": 17.68, "PBEsol": 16.96, "RPBE": 17.95}, {"member": "Si(111), with one H on each top Si atom, after 7.8 exchanges per nm² of H for F", "r²SCAN": 12.26, "r²SCAN+rVV10": 12.16, "PBEsol": 11.82, "RPBE": 12.64}], "agreement": {"margin": 0.2, "all methods": {"on_each_member's_sign": {"agree": 10, "disagree": 0}, "on_each_pair's_order": {"agree": 38, "disagree": 0, "too_close_to_tell": 7}}, "r²SCAN+rVV10 against r²SCAN": {"on_each_member's_sign": {"agree": 10, "disagree": 0}, "on_each_pair's_order": {"agree": 38, "disagree": 0, "too_close_to_tell": 7}, "mean_difference": -0.114, "mean_absolute_difference_as_percent_of_the_mean_size": 1.1, "mean_absolute_difference_in_changes_between_members_as_percent_of_their_mean_size": 0.4}, "PBEsol against r²SCAN": {"on_each_member's_sign": {"agree": 10, "disagree": 0}, "on_each_pair's_order": {"agree": 38, "disagree": 0, "too_close_to_tell": 7}, "mean_difference": -0.508, "mean_absolute_difference_as_percent_of_the_mean_size": 4.9, "mean_absolute_difference_in_changes_between_members_as_percent_of_their_mean_size": 5.6}, "RPBE against r²SCAN": {"on_each_member's_sign": {"agree": 10, "disagree": 0}, "on_each_pair's_order": {"agree": 38, "disagree": 0, "too_close_to_tell": 7}, "mean_difference": 0.245, "mean_absolute_difference_as_percent_of_the_mean_size": 2.4, "mean_absolute_difference_in_changes_between_members_as_percent_of_their_mean_size": 4.1}}}, {"quantity": "the lasting energy of the relaxed slab and of all that left it, in eV", "methods_and_checks": ["Single points in VASP on structures from one r²SCAN trajectory for each member, counted from the slab at rest and the projectile far away. All the methods share those structures, and what an impact leaves is partly chance, so their agreement doesn't make a jump between members a trend. No such energy has been checked against a measurement. The periodic cells are small, which can change what leaves and the damage. Such cells were tested against much larger ones with Ar, on a learned potential. Where either cell lost an atom off its top, both lost as many in about 70%. The counts of broken bonds differed by 28% of their mean. Bonds are judged by distance."], "members": [{"member": "Si(111), with one CH₃ on each top Si atom", "note": "One k-point couples the damage to its periodic images, so each method's value includes +0.11 eV, by which a shifted 2×2 mesh changes r²SCAN's on the same structures. Its own record lists a doubt.", "r²SCAN": 6.19, "r²SCAN+rVV10": 6.14, "PBEsol": 5.2, "RPBE": 5.76}, {"member": "Si(111), with one Cl on each top Si atom", "note": "One k-point couples the damage to its periodic images, so each method's value includes +0.17 eV, by which a shifted 2×2 mesh changes r²SCAN's on the same structures.", "r²SCAN": 7.14, "r²SCAN+rVV10": 7.07, "PBEsol": 5.89, "RPBE": 6.4}, {"member": "Si(111), with one H on each top Si atom", "note": "One k-point couples the damage to its periodic images, so each method's value includes +0.05 eV, by which a shifted 2×2 mesh changes r²SCAN's on the same structures.", "r²SCAN": 9.24, "r²SCAN+rVV10": 9.17, "PBEsol": 7.99, "RPBE": 8.29}, {"member": "Si(111), with one OH on each top Si atom", "note": "One k-point couples the damage to its periodic images, so each method's value includes +0.06 eV, by which a shifted 2×2 mesh changes r²SCAN's on the same structures. Its own record lists a doubt.", "r²SCAN": 5.26, "r²SCAN+rVV10": 5.2, "PBEsol": 4.35, "RPBE": 4.91}, {"member": "bare Si(111), with adatoms and rest atoms (2×2)", "note": "The impact reaches the slab's back, so the slab wasn't relaxed. Its own record lists a doubt."}, {"member": "Si(111), with one H on each top Si atom, after 5.2 exchanges per nm² of H for Br", "note": "No bond is left broken or new. Its own record lists a doubt."}, {"member": "Si(111), with one H on each top Si atom, after 5.2 exchanges per nm² of H for Cl", "note": "One k-point couples the damage to its periodic images, so each method's value includes +0.11 eV, by which a shifted 2×2 mesh changes r²SCAN's on the same structures.", "r²SCAN": 9.24, "r²SCAN+rVV10": 9.19, "PBEsol": 7.96, "RPBE": 8.25}, {"member": "Si(111), with one H on each top Si atom, after 5.2 exchanges per nm² of H for F", "note": "One k-point couples the damage to its periodic images, so each method's value includes +0.10 eV, by which a shifted 2×2 mesh changes r²SCAN's on the same structures.", "r²SCAN": 9.15, "r²SCAN+rVV10": 9.08, "PBEsol": 7.9, "RPBE": 8.23}, {"member": "Si(111), with one H on each top Si atom, after 7.8 exchanges per nm² of H for Br", "note": "One k-point couples the damage to its periodic images, so each method's value includes +0.07 eV, by which a shifted 2×2 mesh changes r²SCAN's on the same structures.", "r²SCAN": 7.11, "r²SCAN+rVV10": 7.01, "PBEsol": 5.67, "RPBE": 6.12}, {"member": "Si(111), with one H on each top Si atom, after 7.8 exchanges per nm² of H for F", "note": "One k-point couples the damage to its periodic images, so each method's value includes +0.23 eV, by which a shifted 2×2 mesh changes r²SCAN's on the same structures.", "r²SCAN": 7.97, "r²SCAN+rVV10": 7.88, "PBEsol": 6.7, "RPBE": 7.27}], "agreement": {"margin": 0.3, "all methods": {"on_each_member's_sign": {"agree": 8, "disagree": 0}, "on_each_pair's_order": {"agree": 24, "disagree": 0, "too_close_to_tell": 4}}, "r²SCAN+rVV10 against r²SCAN": {"on_each_member's_sign": {"agree": 8, "disagree": 0}, "on_each_pair's_order": {"agree": 24, "disagree": 0, "too_close_to_tell": 4}, "mean_difference": -0.07, "mean_absolute_difference_as_percent_of_the_mean_size": 0.9, "mean_absolute_difference_in_changes_between_members_as_percent_of_their_mean_size": 1.2}, "PBEsol against r²SCAN": {"on_each_member's_sign": {"agree": 8, "disagree": 0}, "on_each_pair's_order": {"agree": 24, "disagree": 0, "too_close_to_tell": 4}, "mean_difference": -1.21, "mean_absolute_difference_as_percent_of_the_mean_size": 15.7, "mean_absolute_difference_in_changes_between_members_as_percent_of_their_mean_size": 10.4}, "RPBE against r²SCAN": {"on_each_member's_sign": {"agree": 8, "disagree": 0}, "on_each_pair's_order": {"agree": 24, "disagree": 0, "too_close_to_tell": 4}, "mean_difference": -0.759, "mean_absolute_difference_as_percent_of_the_mean_size": 9.9, "mean_absolute_difference_in_changes_between_members_as_percent_of_their_mean_size": 16.4}}}]}